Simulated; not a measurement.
{"formula": "Sc3Zn7Ga4", "space_group": "C2/m", "property": "plasma frequency and Fermi velocity", "method": {"name": "r²SCAN", "program": "The DFT code and BoltzTraP2 26.3.1", "known_error": "In our tests on 28 metals, its plasma frequencies missed the measured ones by 13% in the median and were mostly too high, most of all in the magnets Fe and FeSn, at 1.7 and 2.6 times the measured."}, "notes": ["BoltzTraP2 interpolated the bands from 1968 irreducible k-points. The sums over the Fermi surface are at 300 K, without spin–orbit coupling. The plasma frequency is Drude's, unscreened. All electrons are taken to have one mean free path λ, which isn't calculated. Correlations that make electrons heavier are left out."], "values": {"plasma_frequency_eV": 3.42, "rms_fermi_velocity_1e5_m_per_s": 4.91, "resistivity_times_mean_free_path_1e-16_ohm_m2": 22.3, "lowest_plasma_frequency_eV": 2.87, "highest_plasma_frequency_eV": 4.0, "resistivity_times_mean_free_path_along_best_axis_1e-16_ohm_m2": 16.7, "resistivity_times_mean_free_path_along_worst_axis_1e-16_ohm_m2": 32.2}, "structure": {"cell": {"a": 15.128, "b": 4.079, "c": 9.305, "beta": 127.6}, "sites": [["Sc", "2a", 0, 0, 0], ["Sc", "4i", 0.2956, 0, 0.2936], ["Zn", "2c", 0, 0, 0.5], ["Zn", "4i", 0.1469, 0, 0.4293], ["Zn", "4i", 0.3489, 0, 0.9842], ["Zn", "4i", 0.497, 0, 0.6763], ["Ga", "4i", 0.1417, 0, 0.8571], ["Ga", "4i", 0.3499, 0, 0.7248]], "relaxed_in": "r²SCAN", "starting_structure": "a guess, made by putting other elements into another crystal's structure, and relaxing or resizing it with learned potentials"}, "ground_state": {"method": "r²SCAN", "program": "dft", "energy_above_hull_meV_per_atom": 7, "magnetic_order": "none"}, "notes_on_the_results": {"notes": ["The plasma frequency is 4.00 eV along b, 3.28 at 9° from c and 2.87 at 9° from the normal to the bc plane, with a root mean square of 3.42. On their own k-mesh, these sums have 0.30 states per eV and atom at the Fermi level.", "The resistivity times λ is 16.7 × 10⁻¹⁶ Ω m² along b, 23.0 at 6° from c and 32.2 at 6° from the normal to the bc plane, with a harmonic mean of 22.3."]}, "run_times": {"this_property": ["r²SCAN single point with band energies, 7 runs (14 atoms, 225 k-points): from 16 s (bands at 95 k-points) to 68 s (bands at 1,968 k-points) on 16 vCPUs (AMD EPYC), summing to 3.9 min.", "BoltzTraP2, band interpolation and Boltzmann transport, 4 runs (14 atoms, 7 bands): from 3 s (95 irreducible k-points) to 17 s (1,968 irreducible k-points) on 4 vCPUs (AMD EPYC), summing to 28 s.", "Together these used 65 vCPU-minutes."]}}